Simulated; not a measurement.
{"subject": "a clean grain boundary", "material": "RuAl (CsCl type)", "boundary": "Σ39 (752)[-111] symmetric tilt boundary", "method": "Plane-wave PAW DFT in our DFT code, at 0 K, without vibrations or spin–orbit coupling. The cell is a periodic bicrystal of 140 atoms, with two equivalent boundaries about 12 Å apart. r²SCAN relaxed its atoms (to 0.01 eV/Å, from a shaken start in place of the program's test for saddles) and its third vector, with the other two held at r²SCAN's bulk lattice. The boundary's energy is the bicrystal's excess over the perfect crystal, on the same k-points in the plane. The work of separation is the energy to part one boundary into two faces in the same repeat, so it has no plastic work and no larger reconstruction. The faces are as the cut leaves them, and may keep part of the boundary. r²SCAN relaxed the faces on a coarser mesh, and their energy is on the bicrystal's. The values in PBEsol and RPBE are single points on r²SCAN's structures, scaled evenly to each method's own bulk volume. The bicrystal's mesh has 48 k-points, a Gaussian smearing of 0.15 eV is extrapolated to none, and the smooth cutoff's middle is 450 eV in r²SCAN, 450 eV in PBEsol and 450 eV in RPBE. The search for lower electronic states was on for these energies.", "search": "Potentials only proposed the structures. 453 trials, many with annealing, varied the grains' slide and the boundary's number of atoms, in one coincidence cell alone, at the crystal's own composition. Most ran on the learned potential NEP89, and the learned potential PET-MAD ranked the best. The first two searches, which were independent, ended on the same energy. r²SCAN relaxed 3 candidates, and this is the lowest that ended soundly, or the simplest within 0.003 J/m² plus 0.7% of it. The cut is the weakest that the potential found among 125 flat and wavy ones, with the two weakest compared in r²SCAN.", "lab_check": "Our energies of conducting compounds' boundaries have no lab check, as we found no usable measurement.", "our_tests": "These are of samples from all our crystals. Of 62 boundaries searched again, about three times as long and from other seeds, 4 fell by 3 to 5% in energy and no other by over 1%. In 30, grains 1.7 times as thick changed the energy by 1.3% on average (at most 6.5%), and the excess volume by 0.03 Å (10% of its mean). Relaxing 13 again, with no symmetry and the program's own tolerances and test for saddles, left 12 within 0.5%, while one grain of the other transformed. On six, VASP's r²SCAN was within 3% of our DFT code's in the work of separation, and in the energy within 4%, or 0.003 J/m² for a twin of 0.02.", "doubts": ["Its work of separation is an upper bound, as a larger repeat or a further search may find a weaker cut."], "geometry": {"relation": "The upper grain is the lower one turned by 180° about the boundary's normal.", "disorientation_deg": 32.2, "lower_grain's_directions": {"x": "[-111]", "y": "[1-34]"}, "r²SCAN_lattice_constants_A": [2.983, 2.983, 2.983], "in_series": ["symmetric tilt about [-111], at 32.2° (the tilt angle, which is 0° on (110))"]}, "boundary_energy_J_m2": {"r²SCAN": 1.676, "PBEsol": 1.66, "RPBE": 1.479}, "work_of_separation_J_m2": {"r²SCAN": 3.67, "PBEsol": 3.92, "RPBE": 3.09}, "agreement": "The methods agree on the sign of the boundary's energy, and span 12% of r²SCAN's value. The methods agree on the sign of the work of separation, and span 23% of r²SCAN's value.", "r²SCAN_plain_faces": {"about": "r²SCAN relaxed the perfect crystal's slab, 14 Å thick or more and in its smallest repeat, at the flat cut on this plane that the potential found weakest. Where the grains' planes differ, it's the mean of their two slabs. The work to those faces is the work of that cleaving less the boundary's energy.", "work_of_cleaving_the_perfect_crystal_J_m2": 5.33, "work_of_separation_to_those_faces_J_m2": 3.66}, "r²SCAN_form": {"about": "A bond joins unlike atoms within 3.23 Å, so any between like atoms go uncounted. An atom is disturbed if its nearest shells, of twelve or more atoms, lie, as a root mean square, over a tenth of the shortest bond from their places in either grain. A hole's radius is the distance from its middle to the nearest nucleus. Counts are for one boundary.", "excess_volume_A3_per_A2": 0.28, "repeat_in_coincidence_cells": 1, "repeat's_area_A2": 78.6, "the_boundary's_plane_is": "no mirror or glide plane", "disturbed_atoms_per_nm2": 35.6, "net_bonds_missing_per_nm2": 7.6, "bonds_cut_in_separation_per_nm2": 28.0, "shortest_distances_A": {"bicrystal": {"Al–Al": 2.52, "Al–Ru": 2.38, "Ru–Ru": 2.33}, "bulk": {"Al–Al": 2.98, "Al–Ru": 2.58, "Ru–Ru": 2.98}}, "roomiest_hole's_radius_A": {"bicrystal": 2.1, "bulk": 1.67}}, "r²SCAN_sites": {"about": "The 12 most disturbed of the boundary's unlike sites, and then the bulk's.", "columns": ["element", "height_over_the_boundary_A", "in_each_repeat", "bonds", "shortest_bond_A", "mean_bond_A", "voronoi_volume_A3"], "rows": [["Ru", 0.18, 1, 7, 2.45, 2.53, 12.6], ["Al", 0.19, 1, 7, 2.38, 2.49, 12.4], ["Ru", 0.18, 1, 7, 2.51, 2.57, 13.6], ["Al", 0.13, 1, 7, 2.45, 2.56, 13.5], ["Al", -1.0, 1, 7, 2.41, 2.62, 13.9], ["Ru", -0.94, 1, 7, 2.56, 2.7, 13.9], ["Ru", 0.14, 1, 9, 2.58, 2.83, 16.1], ["Al", 0.21, 1, 9, 2.56, 2.72, 15.0], ["Al", 1.43, 1, 7, 2.42, 2.62, 13.5], ["Al", 0.33, 1, 9, 2.58, 2.79, 15.8], ["Ru", 0.24, 1, 9, 2.53, 2.72, 14.9], ["Ru", 1.27, 1, 7, 2.53, 2.64, 13.7], ["Ru", "bulk", null, 8, 2.58, 2.58, 13.3], ["Al", "bulk", null, 8, 2.58, 2.58, 13.3]]}, "r²SCAN_other_forms": [{"repeat_in_coincidence_cells": 1, "boundary_energy_J_m2": 1.729, "excess_volume_A3_per_A2": 0.3}, {"repeat_in_coincidence_cells": 1, "boundary_energy_J_m2": 1.741, "excess_volume_A3_per_A2": 0.32}], "r²SCAN_structure": {"about": "The relaxed bicrystal, in Cartesian Å. One boundary lies at z = 12.10, and the other at about 0.", "cell": [[5.167, 0.0, 0.0], [0.0, 15.211, 0.0], [0.0, 0.0, 24.199]], "atoms": ["Al 2.66 9.30 0.13", "Ru 1.71 11.77 0.14", "Ru 1.67 0.61 0.18", "Ru 0.10 9.28 0.18", "Al 4.23 0.59 0.19", "Al 0.77 3.01 0.21", "Ru 3.35 2.97 0.24", "Al 4.28 11.66 0.33", "Ru 4.92 5.21 1.27", "Al 2.35 5.19 1.43", "Ru 3.30 13.90 1.48", "Al 0.73 13.93 1.55", "Ru 1.48 7.54 1.68", "Al 4.07 7.57 1.84", "Ru 0.03 1.19 2.29", "Al 2.64 1.19 2.36", "Ru 3.36 9.98 2.38", "Al 0.78 9.94 2.50", "Ru 1.51 3.45 2.88", "Al 4.09 3.45 2.90", "Ru 4.98 12.23 3.05", "Al 2.38 12.22 3.11", "Ru 3.32 5.82 3.59", "Al 0.74 5.85 3.60", "Ru 1.62 14.59 3.86", "Al 4.21 14.60 3.88", "Al 2.41 8.18 4.06", "Ru 5.01 8.17 4.15", "Ru 3.36 1.74 4.64", "Al 0.79 1.73 4.67", "Al 4.17 10.49 4.82", "Ru 1.60 10.50 4.83", "Ru 5.04 4.07 5.25", "Al 2.44 4.06 5.26", "Al 0.71 12.83 5.47", "Ru 3.31 12.82 5.48", "Ru 1.62 6.43 5.91", "Al 4.22 6.41 5.92", "Al 2.47 15.17 6.25", "Ru 5.05 15.17 6.25", "Ru 3.24 8.72 6.48", "Al 0.66 8.73 6.51", "Ru 1.65 2.32 7.00", "Al 4.25 2.33 7.01", "Ru 5.05 11.09 7.18", "Al 2.47 11.08 7.23", "Al 0.77 4.67 7.59", "Ru 3.35 4.66 7.63", "Al 4.15 13.38 7.86", "Ru 1.59 13.39 7.86", "Ru 5.03 6.97 8.28", "Al 2.46 6.96 8.32", "Al 0.78 0.53 8.60", "Ru 3.37 0.55 8.62", "Al 4.10 9.32 8.71", "Ru 1.52 9.32 8.87", "Al 2.67 2.94 9.34", "Ru 0.07 2.95 9.40", "Al 0.75 11.67 9.58", "Ru 3.36 11.64 9.67", "Al 4.16 5.23 10.01", "Ru 1.60 5.15 10.05", "Al 2.39 13.94 10.14", "Ru 5.01 13.96 10.22", "Al 0.85 7.52 10.56", "Ru 3.43 7.69 10.68", "Al 4.27 1.28 10.89", "Ru 1.71 1.32 10.98", "Al 2.14 9.98 11.10", "Ru 4.73 9.75 11.15", "Al 2.51 5.91 12.23", "Ru 3.46 3.44 12.24", "Ru 3.49 14.60 12.28", "Ru 5.07 5.93 12.28", "Al 0.94 14.62 12.29", "Al 4.40 12.20 12.31", "Ru 1.82 12.24 12.33", "Al 0.89 3.55 12.43", "Ru 0.24 10.00 13.37", "Al 2.82 10.02 13.53", "Ru 1.87 1.31 13.58", "Al 4.43 1.29 13.65", "Ru 3.69 7.67 13.78", "Al 1.10 7.64 13.94", "Ru 5.14 14.02 14.39", "Al 2.53 14.02 14.46", "Ru 1.81 5.23 14.48", "Al 4.38 5.27 14.60", "Ru 3.65 11.76 14.98", "Al 1.08 11.76 14.99", "Ru 0.19 2.98 15.15", "Al 2.79 3.00 15.21", "Ru 1.85 9.39 15.69", "Al 4.43 9.36 15.70", "Ru 3.55 0.62 15.96", "Al 0.96 0.61 15.98", "Al 2.75 7.03 16.16", "Ru 0.16 7.04 16.25", "Ru 1.81 13.47 16.74", "Al 4.38 13.48 16.77", "Al 0.99 4.72 16.92", "Ru 3.57 4.71 16.93", "Ru 0.13 11.14 17.35", "Al 2.72 11.15 17.36", "Al 4.45 2.38 17.57", "Ru 1.86 2.39 17.58", "Ru 3.54 8.78 18.01", "Al 0.95 8.80 18.02", "Ru 0.12 0.04 18.35", "Al 2.70 0.04 18.35", "Ru 1.93 6.49 18.58", "Al 4.51 6.48 18.61", "Ru 3.52 12.89 19.10", "Al 0.92 12.88 19.10", "Ru 0.12 4.12 19.28", "Al 2.69 4.13 19.32", "Al 4.40 10.54 19.69", "Ru 1.81 10.55 19.73", "Al 1.01 1.83 19.96", "Ru 3.58 1.82 19.96", "Ru 0.13 8.24 20.38", "Al 2.71 8.25 20.42", "Al 4.39 14.68 20.70", "Ru 1.80 14.66 20.72", "Al 1.07 5.89 20.81", "Ru 3.65 5.89 20.97", "Al 2.50 12.27 21.44", "Ru 5.10 12.26 21.50", "Al 4.42 3.54 21.68", "Ru 1.81 3.57 21.77", "Al 1.01 9.98 22.11", "Ru 3.57 10.06 22.14", "Al 2.78 1.27 22.24", "Ru 0.16 1.25 22.32", "Al 4.31 7.69 22.66", "Ru 1.74 7.52 22.78", "Al 0.90 13.93 22.98", "Ru 3.46 13.89 23.08", "Al 3.03 5.23 23.20", "Ru 0.44 5.46 23.25"]}, "notes_on_the_results": {"doubts": ["In r²SCAN the cleaved cell is spin-polarised."]}, "run_times": ["search for the boundary's low forms, on the learned potential NEP89 (in LAMMPS) and the learned potential PET-MAD, 2 runs: 583 to 654 s each on 16 vCPUs (AMD EPYC).", "r²SCAN relaxation of the bulk, in our DFT code (2 atoms): 21 s on 16 vCPUs (AMD EPYC).", "r²SCAN relaxation of one form of the boundary, with single points of it and of the perfect crystal, in our DFT code, 3 runs (140 to 148 atoms): 243 to 301 s each on 32 vCPUs (AMD EPYC).", "r²SCAN single points of the bicrystal and the perfect crystal, in our DFT code, 3 runs (140 to 148 atoms): 549 to 1,187 s each on 32 vCPUs (AMD EPYC, AMD EPYC 9755).", "search for the weakest cut, on the learned potential PET-MAD (140 atoms): 66 s on 16 vCPUs (AMD EPYC).", "r²SCAN relaxation and single point of the cleaved cell, in our DFT code, 2 runs (140 atoms): 2,794 to 3,615 s each on 32 vCPUs (AMD EPYC).", "PBEsol relaxation of the bulk, in our DFT code (2 atoms): 11 s on 16 vCPUs (AMD EPYC).", "PBEsol single points of the bicrystal and the perfect crystal, in our DFT code (140 atoms): 621 s on 32 vCPUs (AMD EPYC 9755).", "PBEsol single point of the cleaved cell, in our DFT code (140 atoms): 645 s on 32 vCPUs (AMD EPYC 9755).", "RPBE relaxation of the bulk, in our DFT code (2 atoms): 16 s on 16 vCPUs (AMD EPYC).", "RPBE single points of the bicrystal and the perfect crystal, in our DFT code (140 atoms): 611 s on 32 vCPUs (AMD EPYC 9755).", "RPBE single point of the cleaved cell, in our DFT code (140 atoms): 1,452 s on 32 vCPUs (AMD EPYC 9755).", "search for the perfect crystal's weakest flat cut, on the learned potential PET-MAD (84 atoms): 35 s on 8 vCPUs (AMD EPYC).", "r²SCAN relaxation and single point of the cleaved cell, in our DFT code (84 atoms): 6,059 s on 16 vCPUs (Intel Xeon)."]}